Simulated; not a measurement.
{"series": "Selective deposition: each precursor on a layer of SiMe₂(C₂H₄CF₃)(NMe₂) [(dimethylamino)dimethyl(3,3,3-trifluoropropyl)silane] on bare W(110)", "what_changes": "the precursor", "about": "These values are gathered from the members' own records, and the series may have further members that aren't given here. A pair of members is compared in the methods that have both. The methods disagree on it if two put it in opposite orders, each by more than any stated margin, and it's otherwise too close to tell if one is within that margin. Signs are counted likewise. A percentage is null where the mean size is within the margin. Agreement between methods doesn't show that they're right.", "quantities": [{"quantity": "the whole precursor's adsorption energy on the full layer, in eV", "methods_and_checks": ["Plane-wave PAW DFT on slabs in the DFT code. Learned potentials proposed the structures, r²SCAN+rVV10 converged them, and any other method is a single point on those. Energies have no zero-point terms. Each member has the fastest of its searched reactions, by transition-state theory at 250 °C and 10 Pa, so the sort can change along the series. A product can fall back until its by-product leaves, or until a further step uses it up, which is assumed to take a second. An H atom that splits off an arriving molecule on a metal is assumed not to return. The layer is one packing in a small periodic cell, on an ideal slab, and a missing molecule repeats in every cell. A real layer has a range of gaps, and boundaries and dirt, and can spread aside to make room. A co-reactant can also change it, as by hydrolysing a silane's remaining ligands. So these numbers don't say whether a real film grows. No barrier in a layer has been checked against a measurement. Forty cases on layers were searched again, from another seed and with twice the effort. In r²SCAN+rVV10, 76 bound states moved by 0.06 eV on average (5% of the binding), and three were lower by 0.2 to 0.9 eV. 126 reactions' tops moved by 0.15 eV (13% of their mean distance from the gas's level): 12 were lower by 0.2 to 1.3 eV, and 14 higher by 0.2 to 1.0. So the fastest rate at 250 °C moved over a hundredfold on 17 of 75 faces. Both searches share their potentials and their rules for sites, and can miss the same path. These are calculated steps on ideal slabs, and no forecast of whether or where a film grows, even where the methods agree. A rule that we built on such steps called 22 of 50 published cases of selective deposition rightly (44%), where always saying “no selectivity” gets 25."], "members": [{"member": "Hf(NMe₂)₄ [tetrakis(dimethylamido)hafnium]", "r²SCAN+rVV10": -1.13, "rev-vdW-DF2": -0.96, "optB88-vdW": -1.38}, {"member": "HfCl₄ [hafnium tetrachloride]", "r²SCAN+rVV10": -1.91, "rev-vdW-DF2": -1.57, "optB88-vdW": -1.62}, {"member": "MoCl₅ [molybdenum pentachloride]", "r²SCAN+rVV10": -5.93, "rev-vdW-DF2": -5.37, "optB88-vdW": -5.25}], "agreement": {"margin": 0.1, "all methods": {"on_each_member's_sign": {"agree": 3, "disagree": 0}, "on_each_pair's_order": {"agree": 3, "disagree": 0}}, "rev-vdW-DF2 against r²SCAN+rVV10": {"on_each_member's_sign": {"agree": 3, "disagree": 0}, "on_each_pair's_order": {"agree": 3, "disagree": 0}, "mean_difference": 0.357, "mean_absolute_difference_as_percent_of_the_mean_size": 11.9, "mean_absolute_difference_in_changes_between_members_as_percent_of_their_mean_size": 8.1}, "optB88-vdW against r²SCAN+rVV10": {"on_each_member's_sign": {"agree": 3, "disagree": 0}, "on_each_pair's_order": {"agree": 3, "disagree": 0}, "mean_difference": 0.24, "mean_absolute_difference_as_percent_of_the_mean_size": 13.6, "mean_absolute_difference_in_changes_between_members_as_percent_of_their_mean_size": 19.4}}}, {"quantity": "the energy of the fastest reaction's top on the full layer, from the reactants, in eV", "methods_and_checks": ["Plane-wave PAW DFT on slabs in the DFT code. Learned potentials proposed the structures, r²SCAN+rVV10 converged them, and any other method is a single point on those. Energies have no zero-point terms. Each member has the fastest of its searched reactions, by transition-state theory at 250 °C and 10 Pa, so the sort can change along the series. A product can fall back until its by-product leaves, or until a further step uses it up, which is assumed to take a second. An H atom that splits off an arriving molecule on a metal is assumed not to return. The layer is one packing in a small periodic cell, on an ideal slab, and a missing molecule repeats in every cell. A real layer has a range of gaps, and boundaries and dirt, and can spread aside to make room. A co-reactant can also change it, as by hydrolysing a silane's remaining ligands. So these numbers don't say whether a real film grows. No barrier in a layer has been checked against a measurement. Forty cases on layers were searched again, from another seed and with twice the effort. In r²SCAN+rVV10, 76 bound states moved by 0.06 eV on average (5% of the binding), and three were lower by 0.2 to 0.9 eV. 126 reactions' tops moved by 0.15 eV (13% of their mean distance from the gas's level): 12 were lower by 0.2 to 1.3 eV, and 14 higher by 0.2 to 1.0. So the fastest rate at 250 °C moved over a hundredfold on 17 of 75 faces. Both searches share their potentials and their rules for sites, and can miss the same path. These are calculated steps on ideal slabs, and no forecast of whether or where a film grows, even where the methods agree. A rule that we built on such steps called 22 of 50 published cases of selective deposition rightly (44%), where always saying “no selectivity” gets 25."], "members": [{"member": "Hf(NMe₂)₄ [tetrakis(dimethylamido)hafnium]", "note": "Hf(NMe₂)₄ → C₈H₂₃HfN₄* + H*, by C–H scission. Somewhere on its path inhibitors have moved across the face, with no barrier calculated for that.", "r²SCAN+rVV10": -0.54, "rev-vdW-DF2": -0.34, "optB88-vdW": -0.7}, {"member": "HfCl₄ [hafnium tetrachloride]", "note": "HfCl₄ → HfCl₃* + Cl*. Somewhere on its path inhibitors have moved across the face, with no barrier calculated for that.", "r²SCAN+rVV10": -1.84, "rev-vdW-DF2": -1.46, "optB88-vdW": -1.46}, {"member": "MoCl₅ [molybdenum pentachloride]", "note": "MoCl₅ → its products* (Mo–Cl parted). It's taken to have no barrier, which DFT didn't test."}], "agreement": {"margin": 0.1, "all methods": {"on_each_member's_sign": {"agree": 2, "disagree": 0}, "on_each_pair's_order": {"agree": 1, "disagree": 0}}, "rev-vdW-DF2 against r²SCAN+rVV10": {"on_each_member's_sign": {"agree": 2, "disagree": 0}, "on_each_pair's_order": {"agree": 1, "disagree": 0}, "mean_difference": 0.29, "mean_absolute_difference_as_percent_of_the_mean_size": 24.4, "mean_absolute_difference_in_changes_between_members_as_percent_of_their_mean_size": 13.8}, "optB88-vdW against r²SCAN+rVV10": {"on_each_member's_sign": {"agree": 2, "disagree": 0}, "on_each_pair's_order": {"agree": 1, "disagree": 0}, "mean_difference": 0.11, "mean_absolute_difference_as_percent_of_the_mean_size": 22.7, "mean_absolute_difference_in_changes_between_members_as_percent_of_their_mean_size": 41.5}}}, {"quantity": "the whole precursor's adsorption energy on the layer with one molecule missing, in eV", "methods_and_checks": ["Plane-wave PAW DFT on slabs in the DFT code. Learned potentials proposed the structures, r²SCAN+rVV10 converged them, and any other method is a single point on those. Energies have no zero-point terms. Each member has the fastest of its searched reactions, by transition-state theory at 250 °C and 10 Pa, so the sort can change along the series. A product can fall back until its by-product leaves, or until a further step uses it up, which is assumed to take a second. An H atom that splits off an arriving molecule on a metal is assumed not to return. The layer is one packing in a small periodic cell, on an ideal slab, and a missing molecule repeats in every cell. A real layer has a range of gaps, and boundaries and dirt, and can spread aside to make room. A co-reactant can also change it, as by hydrolysing a silane's remaining ligands. So these numbers don't say whether a real film grows. No barrier in a layer has been checked against a measurement. Forty cases on layers were searched again, from another seed and with twice the effort. In r²SCAN+rVV10, 76 bound states moved by 0.06 eV on average (5% of the binding), and three were lower by 0.2 to 0.9 eV. 126 reactions' tops moved by 0.15 eV (13% of their mean distance from the gas's level): 12 were lower by 0.2 to 1.3 eV, and 14 higher by 0.2 to 1.0. So the fastest rate at 250 °C moved over a hundredfold on 17 of 75 faces. Both searches share their potentials and their rules for sites, and can miss the same path. These are calculated steps on ideal slabs, and no forecast of whether or where a film grows, even where the methods agree. A rule that we built on such steps called 22 of 50 published cases of selective deposition rightly (44%), where always saying “no selectivity” gets 25."], "members": [{"member": "Hf(NMe₂)₄ [tetrakis(dimethylamido)hafnium]", "r²SCAN+rVV10": -2.94, "rev-vdW-DF2": -2.42, "optB88-vdW": -2.51}, {"member": "HfCl₄ [hafnium tetrachloride]", "r²SCAN+rVV10": -2.97, "rev-vdW-DF2": -2.58, "optB88-vdW": -2.63}, {"member": "MoCl₅ [molybdenum pentachloride]", "r²SCAN+rVV10": -6.41, "rev-vdW-DF2": -5.88, "optB88-vdW": -5.77}], "agreement": {"margin": 0.1, "all methods": {"on_each_member's_sign": {"agree": 3, "disagree": 0}, "on_each_pair's_order": {"agree": 2, "disagree": 0, "too_close_to_tell": 1}}, "rev-vdW-DF2 against r²SCAN+rVV10": {"on_each_member's_sign": {"agree": 3, "disagree": 0}, "on_each_pair's_order": {"agree": 2, "disagree": 0, "too_close_to_tell": 1}, "mean_difference": 0.48, "mean_absolute_difference_as_percent_of_the_mean_size": 11.7, "mean_absolute_difference_in_changes_between_members_as_percent_of_their_mean_size": 4.0}, "optB88-vdW against r²SCAN+rVV10": {"on_each_member's_sign": {"agree": 3, "disagree": 0}, "on_each_pair's_order": {"agree": 2, "disagree": 0, "too_close_to_tell": 1}, "mean_difference": 0.47, "mean_absolute_difference_as_percent_of_the_mean_size": 11.4, "mean_absolute_difference_in_changes_between_members_as_percent_of_their_mean_size": 8.6}}}]}